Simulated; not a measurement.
{"formula": "Cs2CuAs", "space_group": "Cmcm", "property": "Bader charges", "method": {"name": "r²SCAN+rVV10, with Bader's analysis of the density", "program": "our DFT code", "known_error": "In our tests on over 100 crystals, our DFT code's and VASP's mean charges of an element differed by 0.01 e in the median, and by about 0.3 e at most, in perchlorates, where our DFT code's match a calculation with all the electrons."}, "notes": ["A Bader charge is not an oxidation state: in a salt it's usually smaller, and in an alloy it also counts how the atoms share the space.", "Our own script averages the atoms' charges, and gives any maximum of the density on a bond between two like atoms of a non-metal or metalloid to those atoms.", "The remaining notes are on the crystal's structure and ground state.", "The gap in r²SCAN+rVV10 is typically 20 to 30% too narrow, by our tests."], "values": {"mean_charges_e": {"Cs": 0.68, "Cu": -0.13, "As": -1.23}, "mean_basin_volumes_Å3": {"Cs": 36.9, "Cu": 23.1, "As": 37.6}}, "structure": {"cell": {"a": 11.157, "b": 7.566, "c": 6.379}, "sites": [["Cs", "8g", 0.1672, 0.343, 0.25], ["Cu", "4a", 0, 0, 0], ["As", "4c", 0, 0.7781, 0.25]], "relaxed_in": "r²SCAN+rVV10", "starting_structure": "a guess, made by putting other elements into a known structure and scaling its cell"}, "ground_state": {"method": "r²SCAN+rVV10", "program": "our DFT code", "energy_above_hull_meV_per_atom": 0, "magnetic_order": "none"}, "run_times": {"this_property": ["Our DFT code, r²SCAN+rVV10 single point with Bader charges (8 atoms, 150 k-points): 32 s on 4 vCPUs (Intel Xeon)."]}}